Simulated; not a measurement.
{"formula": "Sr2Pd3Bi3", "space_group": "Immm", "property": "orbital make-up of the electronic states", "method": {"name": "r²SCAN+rVV10, with Löwdin's projections of the states", "program": "our DFT code", "known_error": "In our tests on 61 crystals, our DFT code and VASP agreed within 0.05 eV on a centre and 1 point on a share nine times in ten, but another choice of orbitals often changes a share by 10 to 60% of itself, and typically moves a centre by 0.1 eV, or by 0.3 for an early metal's d and 0.7 for a metal's p."}, "notes": ["Our DFT code projects the states on free atoms' orbitals, made orthogonal by Löwdin's method, and our own script averages over energy, so counts and shares are approximate.", "A shell's centre is the mean energy of the middle 80% of its filled states, over all its element's atoms, and its marks are the means around their 10% and 90% points. Its count includes its share of the bonds, so a formally empty shell has one too.", "Energies are from the Fermi level, and states are counted down to −12 eV, or −17 for Bi 6s and Bi 6p. A shell may have gaps between its marks, so its centre is a mean and needn't be a level. Weight in a distant band can pull a mark far out, and the centre too.", "Densities of states are of both spins, and are converged to about 5%, except beside narrow peaks and in dips. Those at the Fermi level are averaged over about 0.1 eV, so beside a steep edge they take in its tail.", "The rest of the states lies in shells that aren't named, such as most elements' outer s, or in no orbital, as between the atoms. Most metals' empty p shells aren't projected on, so their neighbours' counts and shares take in part of that weight.", "The empty d shell of Sr is projected on for the shares, and not for the counts.", "The d shell of Sr is wide enough to take in part of the neighbours' states, so its weight at the Fermi level can be too high.", "These states are calculated without spin–orbit coupling, which would split Bi 6p."], "structure": {"cell": {"a": 4.569, "b": 4.776, "c": 39.057}, "sites": [["Sr", "4i", 0, 0, 0.1756], ["Sr", "4j", 0.5, 0, 0.4326], ["Pd", "2a", 0, 0, 0], ["Pd", "2c", 0.5, 0.5, 0], ["Pd", "4j", 0.5, 0, 0.1091], ["Pd", "4j", 0.5, 0, 0.2472], ["Bi", "4i", 0, 0, 0.2854], ["Bi", "4i", 0, 0, 0.3632], ["Bi", "4j", 0.5, 0, 0.0406]], "relaxed_in": "r²SCAN+rVV10", "starting_structure": "a guess, made by putting other elements into another crystal's structure, and relaxing or resizing it with learned potentials"}, "values": {"filled_shells": {"Pd 4d": {"electrons_per_atom": 9.5, "centre_eV": -2.8, "lower_mark_eV": -4.1, "upper_mark_eV": -1.5}, "Bi 6s": {"electrons_per_atom": 1.7, "centre_eV": -11.3, "lower_mark_eV": -12.2, "upper_mark_eV": -6.7}, "Bi 6p": {"electrons_per_atom": 3.8, "centre_eV": -2.88, "lower_mark_eV": -4.9, "upper_mark_eV": -0.6}}, "states_at_the_fermi_level_per_eV_per_atom": 0.3, "mean_states_per_eV_per_atom_in_ranges_from_the_fermi_level": {"−1.5 to 0 eV": 0.6, "−0.3 to 0 eV": 0.35, "0 to 0.3 eV": 0.25, "0 to 1.5 eV": 0.34}, "shares_at_the_fermi_level_percent": {"Bi 6p": 45, "Pd 4d": 28, "Sr 4d": 16, "Bi 6s": 3, "the rest": 7}, "states_at_the_fermi_level_per_eV_per_atom_of_its_element": {"Sr 4d": 0.2, "Pd 4d": 0.22, "Bi 6s": 0.028, "Bi 6p": 0.36}}, "ground_state": {"method": "r²SCAN+rVV10", "program": "our DFT code", "energy_above_hull_meV_per_atom": 50, "magnetic_order": "none"}, "notes_on_the_results": {"notes": ["Within 1.5 eV of the Fermi level the density of states, per eV and atom and averaged over about 0.1 eV, is highest (0.83) at −1.25 eV. Within 1.5 eV of the Fermi level it is lowest (0.22) at +0.45 eV."]}, "run_times": {"this_property": ["Our DFT code, r²SCAN+rVV10 single point with density of states, 2 runs (16 atoms, 8×8×8 k-mesh, 15×15×15 k-mesh for the density of states): 6.4 to 8.3 min each on 16 vCPUs (Intel Xeon).", "Of these, the runs added for the analysis of the shells (methods run: r²SCAN+rVV10) used 2.2 vCPU-hours.", "Of these, the runs added for the analysis of the Fermi level (methods run: r²SCAN+rVV10) used 1.7 vCPU-hours.", "A calculation may also rest on runs that weren't added for it."]}}